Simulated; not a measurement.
{"reaction": "PtCl2(CO)2 + AlH(CH3)2 → PtHCl(CO)2 + Al(CH3)2Cl", "what": "Exchange of ligands in the gas: Cl on Pt changes places with H on the Al of AlH(CH3)2.", "about": "One reaction of two uncharged molecules in the gas. The first is a precursor for atomic layer or chemical vapour deposition, a fragment of one or the product of its earlier exchanges, and the other a co-reactant, etchant, by-product or radical that it may meet. Such reactions run where doses overlap, and are only analogues of those on a surface. The reaction was listed by rule, so the same pair may react faster in another way, and its molecules may never have been made. Each is taken as a monomer, though some, such as BH3 and many of Al's, dimerise. Formulas show which atoms are joined, and no multiple bonds.", "method": {"program": "PySCF 2.15.1, in Gaussian basis sets with density fitting. Elements beyond Kr have scalar-relativistic core potentials, and lighter ones no relativity.", "search": "The learned potential OrbMol-v2 searched each molecule's shapes, conformers and spins. It sought the path from random guesses with the bonds half made, and by drawing the free molecules together, and followed each saddle down on both sides. Isomers of one complex are taken to interconvert freely.", "structures": "The lowest few forms of each molecule and the lowest path's saddles were relaxed in ωB97X-D3(BJ), in def2-TZVP with def2-SVP on C and H. So were that path's intermediates, and the reactants' complex and the deepest one where the potential binds them by over 34 kJ/mol, in one whole spin. That functional also gave the harmonic vibrations (by finite differences), the dipoles, the Mayer bond orders and the Hirshfeld charges, whose free atoms are spherical, spin-restricted Hartree–Fock ones.", "energies": "Single points on those structures in def2-TZVPD, with no counterpoise correction. ωB97M-V is the main method, and each molecule has the spin that is lowest in it. Open shells are unrestricted, and so is a singlet saddle, pair's complex or molecule with a partly filled d shell, where ωB97X-D3(BJ) finds that lower. Those states were tested for stability only in that functional, from which the others start. The d⁰ molecules of Cr, Ru and Os were tested too, unless a doubt says otherwise, but are taken as open shells only where all four functionals prefer that by 8 kJ/mol or more, since exact exchange favours it. Other singlet molecules are restricted and untested. r²SCAN has no exact exchange, and usually puts barriers too low. Spin–orbit coupling is left out, but for the levels of free O, OH and halogen atoms, which are from separate first-order PBE0 runs in our DFT code.", "CCSD(T)": "On restricted Hartree–Fock orbitals with a frozen core, in def2-TZVPP, plus MP2's change on going to def2-QZVPP. It isn't extrapolated to a complete basis. Transition metals' outer s and p shells, and the d shells of Ga to Br and In to I, are correlated in these valence bases with no counterpoise correction, which overbinds their saddles and complexes (by up to 26 kJ/mol, or 39%, in a few tests in MP2).", "thermal_terms": "Ideal gases at 1 bar, of rigid rotors with unscaled harmonic vibrations, each in one conformer. The entropy of modes under about 100 cm⁻¹ is damped by Grimme's formula. All the methods share these terms.", "rates": "Transition-state theory from the free reactants over each saddle, with Eckart's tunnelling. That is in series with their meeting, as hard spheres 5 Å across, and with the products' parting, by detailed balance with such a meeting (or for a single product, with its falling apart at kT/h). They're forward rates, in the limit of high pressure, with any complex in a steady state. An error of 10 kJ/mol changes one eightfold at 300 °C. The shared entropies' error can be tenfold too, and isn't in the spread."}, "known_errors": ["Against measurements on small molecules, ωB97M-V missed three of our five marks. Its reaction enthalpies are off by 7 kJ/mol on average (8%) in 27 cases with no transition metal, which passed, and by 20 (24%) in 14 with one, which missed. Its 16 rates of abstraction are off threefold on average, which passed. Its 12 other rates are off twentyfold, and their changes between like cases by 106%, which missed. The worst are its only two of transition metals: Ti(NMe2)4 with NH3 is ten million times too slow, for no known reason, and Fe(CO)4 with H2, which changes spin, 20,000 times too fast. Its 20 activation energies are off by 7 kJ/mol (42%), which missed. In that order CCSD(T), which lacks that Ti case, is off by 6%, 16%, elevenfold, eightfold and 21%. Four more cases have no calculated rate. Nearly all the rates are of silanes and germanes, and none is of Mo, W, Ru, Rh or Ir, nor of an exchange between centres, a silylation, an addition to an oxo or a transfer of O.", "In 47 random cases with a rate, most of them small, a separate search from other random starts gave one over ten times higher in 1 (2%), by 300,000 times, and over ten times lower in 2.", "DFT refines only the potential's lowest saddle for a stage, unless that fails. "], "molecules": {"PtCl2(CO)2": {"spin": "singlet", "reacting_bonds": ["Pt–Cl 2.28 Å, order 0.81"], "charges_e": ["Pt +0.33"], "dipole_D": 5.68, "symmetry_number": 2}, "AlH(CH3)2": {"spin": "singlet", "reacting_bonds": ["Al–H 1.59 Å, order 0.94"], "charges_e": ["Al +0.55"], "dipole_D": 0.75, "symmetry_number": 2}, "PtHCl(CO)2": {"spin": "singlet", "reacting_bonds": ["Pt–H 1.58 Å, order 0.85"], "charges_e": ["Pt +0.22"], "dipole_D": 4.23, "symmetry_number": 1}, "Al(CH3)2Cl": {"spin": "singlet", "reacting_bonds": ["Al–Cl 2.11 Å, order 1.14"], "charges_e": ["Al +0.58"], "dipole_D": 2.18, "symmetry_number": 2}}, "reaction_enthalpy_at_298_K_kJ_mol": {"ωB97M-V": -154.3, "PW6B95-D3(BJ)": -147.5, "PBE0-D3(BJ)": -147.4, "r²SCAN-D4": -145.9, "CCSD(T)": -151.6, "range": "8.4 kJ/mol, 6% of their mean size", "signs": "agree"}, "of_which_zero_point_kJ_mol": 5.3, "reaction_entropy_at_298_K_J_mol_K": 13.8, "ωB97M-V_reaction_free_energy_at_1_bar_kJ_mol": {"100 °C": -159.5, "200 °C": -160.9, "300 °C": -162.2, "400 °C": -163.5}, "paths": [{"whole_spin": "singlet", "tries": 64, "path": "The lowest found. A lower one may exist.", "stages": [{"no_barrier": "On the potential the free reactants can fall together into the products' complex with no barrier. ωB97X-D3(BJ) single points at 19 places on that approach, from +1 to -194 kJ/mol over those molecules in their lowest spins, show none over 4 kJ/mol, though one between two of them wouldn't show, and that functional and basis tend to bind more than ωB97M-V does."}], "lowest_complexes_found": [{"what": "the products' complex", "enthalpy_over_the_free_reactants_at_298_K_kJ_mol": {"ωB97M-V": -230.0, "PW6B95-D3(BJ)": -221.1, "PBE0-D3(BJ)": -218.5, "r²SCAN-D4": -213.4, "range": "16.6 kJ/mol, 8% of their mean size", "signs": "agree"}, "entropy_at_298_K_J_mol_K": -161.8, "parting": ["Pt–Cl 3.21 Å, order 0.12", "Al–H 3.62 Å, order 0.00"], "forming": ["Pt–H 1.57 Å, order 0.85", "Al–Cl 2.19 Å, order 0.88"], "other_bonds_between_the_two": ["Cl–Al 2.39 Å, order 0.49"], "charge_on_the_first_reactants_atoms_e": 0.07}]}], "rates": {"no_saddle": "The methods enter only by the reaction's free energy, so their agreement says nothing of the rate's error.", "°C": [100, 200, 300, 400], "log10_rate_constant_cm3_per_molecule_and_s": {"hard spheres": [-9.5, -9.5, -9.4, -9.4]}, "ωB97M-V_log10_chance_per_collision": [0.0, 0.0, 0.0, 0.0], "ωB97M-V_limited_at_300_°C_by": "the reactants' meeting, so this is only a ceiling, and the need to line up can make the real rate far lower"}, "run_times": ["search over shapes, conformers and spins, with the learned potential OrbMol-v2, 4 runs (7 to 10 atoms): 15 to 28 s each on 4 vCPUs (AMD EPYC, Intel Xeon).", "ωB97X-D3(BJ) relaxations and vibrations, and single points in four functionals, in PySCF, 2 runs (7 atoms): 1,586 to 2,332 s each on 16 vCPUs (AMD EPYC).", "ωB97X-D3(BJ) relaxations and vibrations, and single points in four functionals, in PySCF, 2 runs (10 atoms): 106 to 141 s each on 4 vCPUs (AMD EPYC).", "search for a reaction's path, with the learned potential OrbMol-v2 (17 atoms): 293 s on 16 vCPUs (Intel Xeon).", "ωB97X-D3(BJ) single points along a path, in PySCF (17 atoms): 925 s on 16 vCPUs (AMD EPYC).", "ωB97X-D3(BJ) relaxation of a complex, its vibrations, and single points in four functionals, in PySCF, 2 runs (17 atoms): 1,278 to 2,178 s each on 16 vCPUs (AMD EPYC).", "CCSD(T) in a triple-zeta basis, and MP2 in that and a quadruple-zeta one, in PySCF (7 atoms): 822 s on 16 vCPUs (AMD EPYC).", "CCSD(T) in a triple-zeta basis, and MP2 in that and a quadruple-zeta one, in PySCF (10 atoms): 158 s on 4 vCPUs (AMD EPYC).", "CCSD(T) in a triple-zeta basis, and MP2 in that and a quadruple-zeta one, in PySCF, 2 runs (7 to 10 atoms): 167 to 434 s each on 8 vCPUs (AMD EPYC)."]}